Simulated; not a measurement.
{"material": "amorphous Si₇₁Sr₂₉ oxide", "family": "silicate, aluminate and oxynitride glasses", "design": {"Al": 0, "Mg": 0, "Sr": 29, "La": 0, "Y": 0, "Sc": 0, "Ta": 0, "Ti": 0, "nitrogen": 0}, "nominal_atomic_percent": {"Si": 26.2, "Sr": 10.7, "O": 63.1}, "method": "One small cell of this glass, which a learned potential quenched from the melt. r²SCAN in the DFT code relaxed the atoms without spin, in a cell whose volume the potential had set, and HSE06 was run on the result. A gap lies between a cell's highest filled and lowest empty levels at Γ, so tail and defect states count. The formation energy is from the elements' crystals and O₂ and N₂ molecules, with no correction. The quench is many orders of magnitude faster than any real melt's, and the glass has no hydrogen or pores, so a deposited film may be denser or lighter. This composition may crystallise or unmix when it is really melted.", "check_against_measurements": "None of these values has been checked against measurements.", "atoms_in_the_cell": {"O": 50, "Si": 21, "Sr": 8}, "shows_crystalline_order": false, "formation_energy_ev_per_atom": -3.034, "r2scan_gap_ev": 4.521, "hse06_gap_ev": 5.562, "relaxation": {"converged": true, "steps": 9, "energy_change_ev": -0.117, "largest_force_left_ev_per_angstrom": 0.026}, "structure_from_the_learned_potential": {"cubic_cell_side_angstrom": 10.578, "positions_angstrom": {"O": [[9.196, 0.393, 2.587], [9.516, 3.333, 6.976], [9.477, 2.162, 9.75], [8.627, 2.798, 1.626], [5.813, 4.016, 1.724], [6.184, 1.582, 5.959], [4.408, 7.955, 10.4], [6.936, 5.571, 3.422], [2.924, 2.825, 3.292], [0.106, 9.095, 1.529], [3.046, 5.649, 10.51], [6.964, 0.774, 1.093], [0.905, 8.086, 7.39], [7.235, 1.759, 3.601], [1.815, 8.218, 10.467], [7.918, 8.488, 6.928], [5.163, 4.394, 7.359], [5.612, 5.539, 10.151], [7.216, 9.986, 4.751], [9.911, 7.268, 10.312], [9.514, 4.701, 0.177], [8.129, 7.581, 4.484], [3.963, 1.887, 7.343], [4.032, 9.38, 3.761], [4.379, 10.324, 6.129], [5.68, 8.008, 5.543], [3.191, 9.058, 8.342], [1.738, 5.101, 3.943], [10.312, 9.851, 9.595], [4.452, 4.906, 3.941], [4.611, 2.886, 10.333], [0.959, 10.248, 3.678], [4.757, 6.407, 1.903], [9.637, 5.445, 3.763], [0.156, 5.502, 6.154], [3.027, 6.487, 7.994], [5.982, 0.25, 8.276], [0.561, 1.089, 6.878], [0.882, 1.159, 1.419], [3.137, 8.047, 5.892], [3.05, 3.686, 5.802], [0.842, 5.41, 9.157], [8.093, 5.343, 5.876], [7.237, 3.575, 10.046], [3.251, 10.437, 0.058], [8.802, 1.138, 5.758], [0.245, 2.604, 4.745], [2.719, 3.893, 8.4], [9.003, 5.609, 8.289], [0.646, 7.463, 4.368]], "Si": [[3.861, 3.531, 7.252], [9.386, 4.919, 6.835], [7.967, 1.371, 2.173], [3.063, 4.113, 4.232], [0.192, 0.011, 2.293], [2.456, 7.93, 7.385], [4.343, 8.949, 5.258], [10.132, 2.082, 6.084], [5.757, 3.905, 0.053], [0.209, 8.649, 10.514], [4.435, 6.42, 0.301], [8.183, 5.964, 4.338], [8.725, 3.256, 0.031], [0.451, 5.928, 4.601], [2.426, 5.363, 9.007], [7.238, 8.543, 5.495], [5.198, 0.834, 7.064], [3.196, 9.008, 9.967], [5.508, 5.216, 2.77], [7.362, 1.004, 5.033], [9.956, 5.806, 9.637]], "Sr": [[2.217, 8.206, 2.792], [0.418, 3.308, 2.506], [6.371, 6.296, 7.738], [2.373, 1.142, 5.084], [10.255, 9.248, 5.829], [7.987, 0.186, 9.423], [1.22, 1.228, 9.373], [4.47, 1.302, 1.518]]}}, "structure_relaxed_by_dft": {"cubic_cell_side_angstrom": 10.578, "positions_angstrom": {"O": [[9.165, 0.421, 2.568], [9.525, 3.305, 6.964], [9.495, 2.206, 9.786], [8.646, 2.849, 1.658], [5.768, 3.989, 1.693], [6.232, 1.568, 6.026], [4.38, 7.933, 10.416], [6.96, 5.491, 3.418], [2.922, 2.811, 3.276], [0.079, 9.117, 1.486], [3.079, 5.597, 10.543], [6.926, 0.886, 1.129], [0.887, 8.036, 7.434], [7.263, 1.8, 3.65], [1.781, 8.19, 10.446], [7.899, 8.422, 6.861], [5.179, 4.415, 7.298], [5.625, 5.535, 10.126], [7.196, 9.994, 4.746], [9.879, 7.291, 10.245], [9.476, 4.751, 0.171], [8.095, 7.575, 4.41], [4.013, 1.906, 7.362], [3.948, 9.422, 3.81], [4.415, 10.327, 6.165], [5.661, 8.008, 5.49], [3.142, 9.093, 8.378], [1.758, 5.091, 3.941], [10.29, 9.86, 9.562], [4.46, 4.885, 3.931], [4.615, 2.89, 10.26], [0.914, 10.254, 3.655], [4.808, 6.4, 1.901], [9.672, 5.467, 3.756], [0.185, 5.464, 6.133], [3.039, 6.515, 8.062], [5.97, 0.214, 8.334], [0.587, 1.094, 6.872], [0.842, 1.179, 1.402], [3.131, 8.078, 5.956], [3.063, 3.654, 5.786], [0.869, 5.381, 9.221], [8.126, 5.349, 5.854], [7.236, 3.541, 10.054], [3.223, 10.38, 0.149], [8.835, 1.089, 5.767], [0.237, 2.57, 4.716], [2.75, 3.917, 8.375], [9.049, 5.601, 8.253], [0.682, 7.466, 4.405]], "Si": [[3.888, 3.536, 7.234], [9.411, 4.892, 6.807], [7.954, 1.434, 2.205], [3.074, 4.089, 4.228], [0.148, 0.024, 2.272], [2.441, 7.931, 7.434], [4.321, 8.967, 5.282], [10.148, 2.057, 6.066], [5.752, 3.897, 0.017], [0.189, 8.665, 10.477], [4.458, 6.397, 0.307], [8.206, 5.961, 4.31], [8.725, 3.286, 0.059], [0.487, 5.929, 4.602], [2.454, 5.359, 9.032], [7.219, 8.533, 5.439], [5.227, 0.826, 7.111], [3.169, 8.992, 9.994], [5.521, 5.178, 2.76], [7.38, 1.003, 5.058], [9.966, 5.814, 9.616]], "Sr": [[2.169, 8.281, 2.767], [0.442, 3.289, 2.51], [6.364, 6.328, 7.67], [2.378, 1.104, 5.062], [10.238, 9.221, 5.878], [7.966, 0.249, 9.488], [1.171, 1.231, 9.39], [4.471, 1.334, 1.483]]}}, "run_times": ["a learned potential's quench at 7 K/ps in LAMMPS, 4 melts to a run, 4 runs (401 atoms): 3,422 to 3,602 s each on 4 vCPUs (AMD EPYC).", "a learned potential's quench of 6 small cells in LAMMPS (81 atoms): 215 s on 4 vCPUs (AMD EPYC).", "r²SCAN relaxation, 6 runs (79 to 81 atoms): 29 to 69 s each on 16 vCPUs (AMD EPYC, Intel Xeon).", "r²SCAN single point, 6 runs (79 to 81 atoms): 6 to 8 s each on 16 vCPUs (AMD EPYC, Intel Xeon).", "HSE06 single point, 6 runs (79 to 81 atoms): 11 to 37 s each on 16 vCPUs (AMD EPYC, Intel Xeon)."]}